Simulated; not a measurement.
{"formula": "LaPdSbO6", "space_group": "P-31c", "property": "Bader charges", "method": {"name": "r²SCAN, with Bader's analysis of the density", "program": "our DFT code", "known_error": "In our tests on over 100 crystals, our DFT code's and VASP's mean charges of an element differed by 0.01 e in the median, and by about 0.3 e at most, in perchlorates, where our DFT code's match a calculation with all the electrons."}, "notes": ["A Bader charge is not an oxidation state: in a salt it's usually smaller, and in an alloy it also counts how the atoms share the space.", "Our own script averages the atoms' charges, and gives any maximum of the density on a bond between two like atoms of a non-metal or metalloid to those atoms.", "The values leave out spin–orbit coupling.", "The remaining notes are on the crystal's structure and ground state.", "In our tests on compounds of Rh, Ir, Pd, Pt or Au with oxygen or a halogen, the gap in r²SCAN was typically 30 to 50% narrower than HSE06's, which may itself be too wide."], "structure": {"cell": {"a": 5.232, "c": 10.473}, "sites": [["La", "2b", 0, 0, 0], ["Pd", "2c", "1/3", "2/3", 0.25], ["Sb", "2d", "2/3", "1/3", 0.25], ["O", "12i", 0.0012, 0.3673, 0.6446]], "relaxed_in": "r²SCAN", "starting_structure": "a guess, made by putting other elements into another crystal's structure, and relaxing or resizing it with learned potentials"}, "values": {"mean_charges_e": {"La": 2.31, "Pd": 1.53, "Sb": 3.03, "O": -1.14}, "mean_basin_volumes_Å3": {"La": 19.3, "Pd": 10.9, "Sb": 9.0, "O": 14.2}}, "ground_state": {"method": "r²SCAN", "program": "our DFT code", "energy_above_hull_meV_per_atom": 0, "magnetic_order": "none"}, "run_times": {"this_property": ["Our DFT code, r²SCAN single point with Bader charges (18 atoms, 196 k-points): 25 s on 4 vCPUs (AMD EPYC)."]}}